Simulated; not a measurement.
{"formula": "Zr4Ni7Ge6", "space_group": "Im-3m", "property": "magnetic ground state among collinear orders", "method": {"name": "r²SCAN", "program": "dft", "known_error": "On metals of V to Ni other than oxides and halides in our tests, it told rightly whether a magnet has a net moment or is an antiferromagnet in 82 of 96, made strong magnets' net moments 14% too large on average, and gave moments to 13 of 22 that have no magnetic order. Its competing phases and elements may have used any of our builds. Put on one zero, their energies agreed within 0.13 meV per atom in nine of ten, but about one magnetic run in fifty ended in another state."}, "notes": ["The moments are spins alone, and a site's is that within a sphere whose radius is about 0.4 of its atom's shortest bond.", "A label such as Ni1 counts that element's sites, in the structure's order.", "Moments that are too large can reverse the polarisation's sign, as they do in iron.", "In our tests r²SCAN made most magnetic metals' net moments too large, a few by over half. A weak moment can be several times too large, and even a large one may not be real."], "caution": "Some of these results are doubtful; see the notes after them.", "values": {"magnetic_order": "ferromagnetic", "kind_of_order_is_decided_in_this_method": true, "net_moment_μB_per_formula_unit": 3.4, "magnetisation_T": 0.16, "site_moments_μB": {"Zr": 0.14, "Ni1": 0.26, "Ni2": 0.38}, "spin_polarisation_at_fermi_level_percent": -13, "list_of_orders": [{"order": "parallel spins", "energy_meV_per_magnetic_atom": 0}, {"order": "no moments", "energy_meV_per_magnetic_atom": 8.7}]}, "structure": {"cell": {"a": 7.899}, "sites": [["Zr", "8c", 0.25, 0.25, 0.25], ["Ni", "2a", 0, 0, 0], ["Ni", "12d", 0.25, 0, 0.5], ["Ge", "12e", 0.3174, 0, 0]], "relaxed_in": "r²SCAN", "starting_structure": "a guess, made by putting other elements into another crystal's structure, and relaxing or resizing it with learned potentials"}, "ground_state": {"method": "r²SCAN", "program": "dft", "energy_above_hull_meV_per_atom": 60}, "notes_on_the_results": {"notes": ["By their coarse meshes of k-points, the list's energies can be several meV off.", "The polarisation is averaged over about 0.1 eV, and is negative since it favours the minority spin.", "DFT often gives a metal weak moments that the real one lacks, so this one's may not be real.", "This is the lowest state found from eight collinear starts. The list's distances and energies, per Ni, are from rougher runs with fewer k-points, on the structure relaxed from parallel spins. With the full k-points, and relaxed only where that promised a gain, the best other state lies 8.7 meV per Ni higher."]}}